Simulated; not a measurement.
{"series": "Wet etching by H₃PO₄ with H₃O⁺, with 3 further water molecules: Si–OSi(OH)₃, with OH or F on the centre", "what_changes": "the number of F groups on the centre", "about": "These values are gathered from the members' own records, and the series may have further members that aren't given here. A pair of members is compared in the methods that have both. The methods disagree on it if two put it in opposite orders, each by more than any stated margin, and it's otherwise too close to tell if one is within that margin. Signs are counted likewise. A percentage is null where the mean size is within the margin. Agreement between methods doesn't show that they're right.", "quantities": [{"quantity": "the free-energy barrier at 25 °C, in kJ/mol, as the largest rise from the separate reactants, their complex or an intermediate", "methods_and_checks": ["Each cluster is a free molecule, whose name gives the bond that breaks after a dash, or as atoms 1 and 2 of its SMILES, and one step's rate isn't a film's etch rate. The functionals' values are def2-TZVPD single points by PySCF 2.15.1, in SMD water unless another continuum is named, on B3LYP-D4's structures, which a learned potential proposed, and with B3LYP-D4's vibrations. Any CCSD(T) is Psi4 1.11's DLPNO, with MP2's correction to the basis limit and ωB97M-V's solvation. The separate reactants are the cluster alone, and the etchant with its waters, each at 1 mol/L but for water, which is pure. Every method's barrier is along the path whose top is the lowest found by ωB97M-V, though it may start from a minimum beside that path, and every method's highest free energy is on that same path, which needn't be the lowest by the other methods. These calculations missed their check against measurements. ωB97M-V's barriers are 13 kJ/mol (17%) off on average for molecules in water, and order 49 of 53 clearly different pairs rightly, but its differences are about as far off as the measured ones are large. Against films' etch rates it's 27 kJ/mol (30%) off for Si, Ge and their compounds, and 44 (54%) too low for metals' oxides. It orders only 24 of 35 clear pairs of films rightly, and wrongly makes nitride faster than silica in dilute HF, and Ge slower than Si in H₂O₂.", "The etchant's parts start together, and the cost of bringing them together from a dilute bath is left out."], "members": [{"member": "Si(OH)₃–OSi(OH)₃", "note": "Associative. Its zero leaves out the coming together of H₃PO₄ and H₃O⁺ from a dilute bath, whose free energy is +10 kJ/mol by ωB97M-V at 1 mol/L, from three waters round each.", "ωB97M-V": 79.0, "PBE0-D3(BJ)": 68.0, "r²SCAN-D4": 64.3, "LC-ωPBE-D3(BJ)": 77.0, "ωB97M-V in C-PCM": 88.0}, {"member": "Si(OH)₂F–OSi(OH)₃", "note": "Associative. Its zero leaves out the coming together of H₃PO₄ and H₃O⁺ from a dilute bath, whose free energy is +10 kJ/mol by ωB97M-V at 1 mol/L, from three waters round each.", "ωB97M-V": 69.2, "PBE0-D3(BJ)": 63.1, "r²SCAN-D4": 58.6, "LC-ωPBE-D3(BJ)": 68.5, "ωB97M-V in C-PCM": 85.1}, {"member": "SiF₃–OSi(OH)₃", "note": "Associative. Its zero leaves out the coming together of H₃PO₄ and H₃O⁺ from a dilute bath, whose free energy is +10 kJ/mol by ωB97M-V at 1 mol/L, from three waters round each.", "ωB97M-V": 64.2, "PBE0-D3(BJ)": 65.4, "r²SCAN-D4": 59.2, "LC-ωPBE-D3(BJ)": 66.8, "ωB97M-V in C-PCM": 79.0}], "agreement": {"margin": 4.0, "all methods": {"on_each_member's_sign": {"agree": 3, "disagree": 0}, "on_each_pair's_order": {"agree": 0, "disagree": 0, "too_close_to_tell": 3}}, "PBE0-D3(BJ) against ωB97M-V": {"on_each_member's_sign": {"agree": 3, "disagree": 0}, "on_each_pair's_order": {"agree": 1, "disagree": 0, "too_close_to_tell": 2}, "mean_difference": -5.3, "mean_absolute_difference_as_percent_of_the_mean_size": 8.6, "mean_absolute_difference_in_changes_between_members_as_percent_of_their_mean_size": 82.4}, "r²SCAN-D4 against ωB97M-V": {"on_each_member's_sign": {"agree": 3, "disagree": 0}, "on_each_pair's_order": {"agree": 2, "disagree": 0, "too_close_to_tell": 1}, "mean_difference": -10.1, "mean_absolute_difference_as_percent_of_the_mean_size": 14.3, "mean_absolute_difference_in_changes_between_members_as_percent_of_their_mean_size": 65.5}, "LC-ωPBE-D3(BJ) against ωB97M-V": {"on_each_member's_sign": {"agree": 3, "disagree": 0}, "on_each_pair's_order": {"agree": 2, "disagree": 0, "too_close_to_tell": 1}, "mean_difference": -0.0333, "mean_absolute_difference_as_percent_of_the_mean_size": 2.5, "mean_absolute_difference_in_changes_between_members_as_percent_of_their_mean_size": 31.1}, "ωB97M-V in C-PCM against ωB97M-V": {"on_each_member's_sign": {"agree": 3, "disagree": 0}, "on_each_pair's_order": {"agree": 2, "disagree": 0, "too_close_to_tell": 1}, "mean_difference": 13.2, "mean_absolute_difference_as_percent_of_the_mean_size": 18.7, "mean_absolute_difference_in_changes_between_members_as_percent_of_their_mean_size": 46.6}}}, {"quantity": "the path's highest free energy above the separate reactants at 25 °C, in kJ/mol", "methods_and_checks": ["Each cluster is a free molecule, whose name gives the bond that breaks after a dash, or as atoms 1 and 2 of its SMILES, and one step's rate isn't a film's etch rate. The functionals' values are def2-TZVPD single points by PySCF 2.15.1, in SMD water unless another continuum is named, on B3LYP-D4's structures, which a learned potential proposed, and with B3LYP-D4's vibrations. Any CCSD(T) is Psi4 1.11's DLPNO, with MP2's correction to the basis limit and ωB97M-V's solvation. The separate reactants are the cluster alone, and the etchant with its waters, each at 1 mol/L but for water, which is pure. Every method's barrier is along the path whose top is the lowest found by ωB97M-V, though it may start from a minimum beside that path, and every method's highest free energy is on that same path, which needn't be the lowest by the other methods. These calculations missed their check against measurements. ωB97M-V's barriers are 13 kJ/mol (17%) off on average for molecules in water, and order 49 of 53 clearly different pairs rightly, but its differences are about as far off as the measured ones are large. Against films' etch rates it's 27 kJ/mol (30%) off for Si, Ge and their compounds, and 44 (54%) too low for metals' oxides. It orders only 24 of 35 clear pairs of films rightly, and wrongly makes nitride faster than silica in dilute HF, and Ge slower than Si in H₂O₂.", "The etchant's parts start together, and the cost of bringing them together from a dilute bath is left out."], "members": [{"member": "Si(OH)₃–OSi(OH)₃", "ωB97M-V": 79.0, "PBE0-D3(BJ)": 68.0, "r²SCAN-D4": 64.3, "LC-ωPBE-D3(BJ)": 77.0, "ωB97M-V in C-PCM": 88.0}, {"member": "Si(OH)₂F–OSi(OH)₃", "ωB97M-V": 69.2, "PBE0-D3(BJ)": 63.1, "r²SCAN-D4": 58.6, "LC-ωPBE-D3(BJ)": 68.5, "ωB97M-V in C-PCM": 85.1}, {"member": "SiF₃–OSi(OH)₃", "ωB97M-V": 64.2, "PBE0-D3(BJ)": 65.4, "r²SCAN-D4": 59.2, "LC-ωPBE-D3(BJ)": 66.8, "ωB97M-V in C-PCM": 79.0}], "agreement": {"margin": 4.0, "all methods": {"on_each_member's_sign": {"agree": 3, "disagree": 0}, "on_each_pair's_order": {"agree": 0, "disagree": 0, "too_close_to_tell": 3}}, "PBE0-D3(BJ) against ωB97M-V": {"on_each_member's_sign": {"agree": 3, "disagree": 0}, "on_each_pair's_order": {"agree": 1, "disagree": 0, "too_close_to_tell": 2}, "mean_difference": -5.3, "mean_absolute_difference_as_percent_of_the_mean_size": 8.6, "mean_absolute_difference_in_changes_between_members_as_percent_of_their_mean_size": 82.4}, "r²SCAN-D4 against ωB97M-V": {"on_each_member's_sign": {"agree": 3, "disagree": 0}, "on_each_pair's_order": {"agree": 2, "disagree": 0, "too_close_to_tell": 1}, "mean_difference": -10.1, "mean_absolute_difference_as_percent_of_the_mean_size": 14.3, "mean_absolute_difference_in_changes_between_members_as_percent_of_their_mean_size": 65.5}, "LC-ωPBE-D3(BJ) against ωB97M-V": {"on_each_member's_sign": {"agree": 3, "disagree": 0}, "on_each_pair's_order": {"agree": 2, "disagree": 0, "too_close_to_tell": 1}, "mean_difference": -0.0333, "mean_absolute_difference_as_percent_of_the_mean_size": 2.5, "mean_absolute_difference_in_changes_between_members_as_percent_of_their_mean_size": 31.1}, "ωB97M-V in C-PCM against ωB97M-V": {"on_each_member's_sign": {"agree": 3, "disagree": 0}, "on_each_pair's_order": {"agree": 2, "disagree": 0, "too_close_to_tell": 1}, "mean_difference": 13.2, "mean_absolute_difference_as_percent_of_the_mean_size": 18.7, "mean_absolute_difference_in_changes_between_members_as_percent_of_their_mean_size": 46.6}}}]}